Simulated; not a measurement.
{"material": "C2/m CuAl(001) on Pnnm In₄Se₃(010)", "family": "metals on semiconductors and insulators", "design": {"substrate": "In4Se3", "film": "CuAl", "fit": 1}, "method": "One abrupt interface between two stoichiometric slabs in vacuum, at 0 K, with the film strained to the substrate. Indices are on the axes of each space group's standard setting. Each crystal was relaxed beforehand in r²SCAN+rVV10 in VASP. The learned potential PET-MAD ranked its faces and endings, and with D3 chose the arrangement, and but for magnetic metals and some other magnets set the film's thinning and inner displacements and each slab's far face, which DFT holds as they are. r²SCAN+rVV10 in our DFT code (PAW, 480 eV, dipole correction) relaxed up to 6 Å on each side of the interface, and the same atoms of each slab alone, for up to three pairs of endings. The values are those of the pair with the highest work of separation less the cost of its two cuts, which is the potential's less what the bare slabs gain in DFT. Band edges are those of the unstrained bulk crystals in HSE06, plus any spin–orbit shift from r²SCAN in VASP, lined up by the atoms' potentials in each slab's middle, and followed to the interface along any field there.", "check_against_measurements": {"summary": "The barriers were compared with published measurements on 249 pairs, whatever face was measured and with a pair's two barriers related by its measured gap, and were 0.45 eV off for electrons and 0.53 for holes (root mean square), with the largest misses on wide gaps. Their differences between two substrates under one metal beat predicting none, though for electrons only narrowly without the gaps of over 5 eV, but those between two metals on one substrate didn't: they were 0.44 eV off against 0.38, though 70% of those measured at 0.2 eV or more had the right sign. The works were compared with those of 62 pairs, mostly from liquid drops on ceramics or glass and then raised by 28% (the median by which the solid metals' calculated surface energies exceed their liquids' measured surface tensions), and were 0.76 J/m² too high on average, most of all on nitrides, SiC and diamond, and their differences were worse than predicting none (1.04 against 0.54 J/m²). The dipole is unchecked. Where two metals' barriers were calculated to differ by 0.65 eV or more, the measured difference was typically a third of that, so a ranking of metals is the calculation's, and may not hold in real contacts. The 25 electron barriers that were calculated at 0.6 eV or less, with 1.5 eV or more for holes, were 0.5 eV too low on average. About a fifth of the library was added after this comparison: most of its magnets, ordered alloys and semimetals, every crystal of over 24 atoms, and those with Pr, Nd or a noble gas. Eleven electron barriers with those metals, seven of them Cr's, were then 0.77 eV off, or 0.43 without Cr on BN, which was 2.2 eV too low. Three more were stopped unfinished.", "properties": {"electron barrier": {"bar": "missed, with an error in a change of substrate of 0.63 eV, against a bar of 0.40 and 1.31 for predicting no change", "least_change_taken_as_resolved": "0.65 eV"}, "hole barrier": {"bar": "missed, with an error in a change of substrate of 0.80 eV, against a bar of 0.40 and 1.71 for predicting no change", "least_change_taken_as_resolved": "0.8 eV"}}, "failed": {"a barrier's change between two metals on one substrate": "an error of 0.44 eV, against a bar of 0.40 and 0.38 for predicting no change", "work of separation": "an error in a change of 1.04 J/m², against a bar of 0.45 and 0.54 for predicting no change"}}, "known_limit": "Against measurements of liquid metals on crystals with a gap, this method's works of separation did worse than predicting no change. They are those of ideal, clean faces, and can be many times the measured ones, above all on diamond, SiC and nitrides.", "warnings": ["Only those faces of In₄Se₃ that have small cells were tried, so it may have one of lower energy.", "Nothing tests how far the two crystals would react in time, or whether this interface could be grown. Other faces, endings or oxygen contents can give very different values."], "caution": "Some of these results are doubtful; see the notes after them.", "substrate": {"formula": "In4Se3", "space_group": "Pnnm", "lattice_lengths_A": [12.372, 15.444, 4.085], "face": "(010)", "cells_in_the_ending": 1, "outer_planes_before_relaxing": "InSe, In at 1.7 Å, Se at 2.6 Å", "on_the_relaxed_bare_face": "each element's outermost atom lies at a depth of 0.0 Å for Se and 0.4 Å for In", "hse06_gap_eV": 0.62, "r2scan_rvv10_gap_without_spin_orbit_coupling_eV": 0.45, "spin_orbit_coupling_included": true, "bare_ionisation_energy_eV": 4.86, "bare_electron_affinity_eV": 4.23}, "film": {"formula": "CuAl", "space_group": "C2/m", "lattice_lengths_A": [11.932, 4.062, 6.834], "face": "(001)", "cells_in_the_ending": 1, "outer_planes_before_relaxing": "Cu₂, Al₂ at 1.4 Å, Al at 1.7 Å, Cu₂ at 3.0 Å", "on_the_relaxed_bare_face": "each element's outermost atom lies at a depth of 0.0 Å for Cu and 1.0 Å for Al", "note": "The lattice lengths are the unstrained crystal's, and the bare levels the strained film's.", "bare_work_function_eV": 4.45}, "fit": "2 cells of CuAl(001) on 1 of In₄Se₃(010), with [010] along [001], in 50.5 Å² and 102 atoms; the film is strained by +3.7% and +0.6% in the plane and −1.6% along its normal", "values": {"electron_barrier_eV": 0.14, "hole_barrier_eV": 0.48, "work_of_separation_J_per_m2": 1.17, "shortest_distance_across_A": 2.44, "interface_dipole_eV": 0.08}, "standard_errors": {}, "definitions": {"electron_barrier_eV": "The substrate's conduction edge less the Fermi level.", "hole_barrier_eV": "The Fermi level less the substrate's valence edge.", "work_of_separation_J_per_m2": "The energy to part the interface into two relaxed slabs, with the film still strained.", "shortest_distance_across_A": "The shortest distance between an atom of the substrate and one of the film.", "interface_dipole_eV": "How far joining raises the film's levels against the substrate's, from where a common vacuum level puts them."}, "search": ["the learned potential PET-MAD, with D3's dispersion, relaxed 48 placings of 3 pairs of endings, and has a work of separation of 1.23 J/m² for this one", "In₄Se₃ ends, before relaxing and in one cell of its face, in InSe, In at 1.7 Å, Se at 2.6 Å", "CuAl ends, before relaxing and in one cell of its face, in Cu₂, Al₂ at 1.4 Å, Al at 1.7 Å, Cu₂ at 3.0 Å"], "other_endings": ["in the same DFT with CuAl ending in Cu₂, CuAl₂ at 1.3 Å, Cu₂ at 2.7 Å, which ranks 0.63 J/m² behind: electron barrier 0.39 eV, hole barrier 0.23 eV, dipole +0.20 eV and work of separation 0.69 J/m², with a bare work function of 4.82 eV for CuAl and Cu–Se nearest across (its joined cell's furthest atom, of In, moved 1.83 Å; less sure, for a rearranged joined cell)", "in the same DFT with CuAl ending in CuAl₂, Cu₂ at 1.3 Å, Al₂ at 2.7 Å, which ranks 0.66 J/m² behind: electron barrier −0.13 eV, hole barrier 0.76 eV, dipole −0.07 eV and work of separation 0.52 J/m², with a bare work function of 4.03 eV for CuAl and Al–Se nearest across (its joined cell's furthest atom, of Al, moved 0.40 Å; less sure, for charge in r²SCAN's own bands and a negative barrier)"], "bonding": "shortest distance across 2.44 Å (Cu–Se, the film's atom first); contacts within 1.17 times their covalent radii and 0.7 Å of both atoms' shortest: Cu–Se 5.9 per nm² at 2.44–2.72 Å, Al–Se 2.0 per nm² at 2.53 Å, Cu–In 11.9 per nm² at 2.63–2.83 Å", "structure": {"cell_A": [[4.085, 0.0, 0.0], [0.0, 12.372, 0.0], [0.0, 0.0, 53.76]], "symbols": "In Se In Se In In Se Se In In Se In Se In In Se In Se In In Se Se In In Se In Se In In Se In Se In In Se Se In In Se In Se In Al Cu Al Cu Cu Al Al Al Cu Cu Al Cu Al Cu Cu Al Al Al Cu Cu Al Cu Al Cu Cu Al Al Al Cu Cu Al Cu Al Cu Cu Al Al Al Cu Cu Al Cu Al Cu Cu Al Al Al Cu Cu Al Cu Al Cu Cu Al Al Al Cu Cu", "substrate_atoms": 42, "positions_from_the_learned_potential_A": [[4.08, 11.02, 7.05], [4.08, 8.15, 6.68], [2.04, 7.89, 8.31], [2.04, 10.44, 9.35], [2.05, 6.51, 10.72], [4.08, 10.43, 11.18], [2.05, 1.74, 11.21], [0.01, 7.88, 11.97], [2.04, 4.15, 12.26], [0.01, 0.52, 12.5], [0.0, 4.32, 14.01], [2.04, 7.49, 14.37], [2.04, 10.44, 14.37], [0.0, 1.78, 14.97], [0.0, 10.59, 16.04], [2.04, 1.93, 16.64], [2.04, 4.88, 16.65], [0.0, 8.05, 17.01], [0.0, 12.06, 18.4], [2.04, 8.18, 18.76], [0.0, 4.46, 19.04], [2.04, 10.65, 19.7], [0.0, 1.99, 19.97], [2.04, 5.87, 20.34], [2.04, 1.87, 21.73], [0.0, 11.07, 22.09], [0.0, 8.11, 22.1], [2.04, 4.41, 22.69], [2.04, 7.97, 23.77], [0.0, 4.26, 24.36], [0.0, 1.3, 24.37], [2.04, 10.51, 24.73], [2.1, 6.63, 26.23], [0.01, 10.37, 26.47], [1.93, 1.92, 26.69], [0.07, 7.96, 27.56], [2.07, 4.35, 27.89], [3.99, 0.47, 27.78], [0.02, 4.38, 29.64], [3.39, 1.1, 30.37], [1.34, 11.5, 30.86], [1.12, 7.12, 30.36], [1.3, 7.25, 47.08], [3.34, 5.84, 47.06], [3.34, 10.64, 46.88], [3.34, 8.13, 45.97], [1.3, 9.71, 45.9], [3.34, 5.72, 44.62], [1.3, 7.82, 44.38], [3.34, 9.84, 44.13], [1.3, 5.85, 42.97], [3.34, 7.52, 42.91], [1.3, 11.27, 41.69], [3.34, 9.81, 41.65], [1.3, 8.35, 41.61], [1.3, 5.93, 40.4], [3.34, 7.59, 40.31], [3.34, 9.77, 39.12], [3.34, 5.65, 38.89], [1.3, 7.72, 38.67], [1.3, 9.9, 37.47], [3.34, 11.56, 37.38], [3.33, 9.1, 36.22], [1.29, 7.65, 36.15], [3.34, 6.18, 36.08], [1.27, 9.93, 34.91], [3.34, 11.62, 34.82], [1.24, 7.54, 33.64], [3.29, 9.65, 33.43], [3.33, 5.57, 33.11], [3.22, 7.72, 32.02], [1.22, 9.37, 32.04], [3.34, 1.06, 47.08], [1.3, 12.03, 47.06], [1.3, 4.46, 46.88], [1.3, 1.94, 45.97], [3.34, 3.52, 45.9], [1.3, 11.9, 44.62], [3.34, 1.64, 44.38], [1.3, 3.66, 44.13], [3.34, 12.04, 42.97], [1.3, 1.34, 42.91], [3.34, 5.09, 41.69], [1.3, 3.63, 41.65], [3.34, 2.17, 41.61], [3.34, 12.11, 40.4], [1.3, 1.41, 40.31], [1.3, 3.59, 39.12], [1.3, 11.84, 38.89], [3.34, 1.53, 38.67], [3.34, 3.71, 37.47], [1.3, 5.37, 37.38], [1.31, 2.96, 36.14], [3.35, 1.5, 36.15], [1.3, 0.04, 36.16], [3.36, 3.76, 34.85], [1.3, 5.39, 34.85], [3.43, 1.45, 33.65], [1.35, 3.63, 33.22], [1.31, 11.8, 33.33], [1.4, 1.54, 32.11], [3.42, 3.26, 31.89]], "relaxed_positions_A": [[4.08, 11.02, 7.05], [4.08, 8.15, 6.68], [2.04, 7.89, 8.31], [2.04, 10.44, 9.35], [2.05, 6.51, 10.72], [4.08, 10.43, 11.18], [2.05, 1.74, 11.21], [0.01, 7.88, 11.97], [2.04, 4.15, 12.26], [0.01, 0.52, 12.5], [0.0, 4.32, 14.01], [2.04, 7.49, 14.37], [2.04, 10.44, 14.37], [0.0, 1.78, 14.97], [0.0, 10.59, 16.04], [2.04, 1.93, 16.64], [2.04, 4.88, 16.65], [0.0, 8.05, 17.01], [0.0, 12.06, 18.4], [2.04, 8.18, 18.76], [0.0, 4.46, 19.04], [2.04, 10.65, 19.7], [0.0, 1.99, 19.97], [2.04, 5.87, 20.34], [2.04, 1.87, 21.73], [0.0, 11.07, 22.09], [0.0, 8.11, 22.1], [2.04, 4.41, 22.69], [2.04, 7.97, 23.77], [0.0, 4.26, 24.36], [0.0, 1.3, 24.37], [2.04, 10.51, 24.73], [2.12, 6.68, 26.26], [0.02, 10.44, 26.48], [1.94, 2.0, 26.68], [0.1, 8.03, 27.59], [2.15, 4.4, 27.89], [3.99, 0.56, 27.77], [0.12, 4.43, 29.66], [3.4, 1.07, 30.39], [1.36, 11.49, 30.83], [1.03, 7.13, 30.36], [1.28, 7.21, 47.12], [3.32, 5.81, 47.11], [3.32, 10.61, 46.93], [3.32, 8.09, 46.02], [1.28, 9.67, 45.95], [3.32, 5.68, 44.67], [1.28, 7.79, 44.42], [3.32, 9.81, 44.18], [1.28, 5.82, 43.01], [3.32, 7.49, 42.95], [1.28, 11.24, 41.74], [3.32, 9.78, 41.7], [1.28, 8.32, 41.66], [1.28, 5.89, 40.45], [3.32, 7.56, 40.36], [3.32, 9.74, 39.17], [3.32, 5.61, 38.94], [1.28, 7.68, 38.71], [1.28, 9.86, 37.52], [3.32, 11.52, 37.43], [3.31, 9.09, 36.24], [1.28, 7.62, 36.18], [3.32, 6.14, 36.11], [1.25, 9.9, 34.93], [3.33, 11.61, 34.84], [1.18, 7.52, 33.64], [3.26, 9.61, 33.44], [3.29, 5.54, 33.11], [3.15, 7.7, 32.02], [1.19, 9.39, 32.06], [3.32, 1.03, 47.12], [1.28, 11.99, 47.11], [1.28, 4.42, 46.93], [1.28, 1.91, 46.02], [3.32, 3.49, 45.95], [1.28, 11.87, 44.67], [3.32, 1.6, 44.42], [1.28, 3.62, 44.18], [3.32, 12.0, 43.01], [1.28, 1.3, 42.95], [3.32, 5.05, 41.74], [1.28, 3.59, 41.7], [3.32, 2.13, 41.66], [3.32, 12.08, 40.45], [1.28, 1.37, 40.36], [1.28, 3.55, 39.17], [1.28, 11.8, 38.94], [3.32, 1.5, 38.71], [3.32, 3.67, 37.52], [1.28, 5.34, 37.43], [1.29, 2.95, 36.16], [3.33, 1.47, 36.19], [1.29, 0.01, 36.18], [3.35, 3.73, 34.87], [1.28, 5.38, 34.87], [3.41, 1.43, 33.65], [1.34, 3.6, 33.25], [1.3, 11.8, 33.35], [1.38, 1.52, 32.12], [3.42, 3.25, 31.87]], "largest_force_eV_per_A": 0.017}, "notes_on_the_results": {"warnings": ["The joined cell has rearranged, moving an atom of Se in In₄Se₃ by 3.1 Å, and another search could end elsewhere."]}, "run_times": ["structure search with the learned potential PET-MAD and D3 (102 atoms): 220 s on 16 vCPUs (Intel Xeon).", "r²SCAN+rVV10 potentials and edges of a bulk crystal in our DFT code (28 atoms): 11 s on 16 vCPUs (AMD EPYC).", "HSE06 band edges of a bulk crystal in our DFT code (28 atoms): 13 s on 60 vCPUs (AMD EPYC).", "r²SCAN+rVV10 relaxation of a slab in our DFT code, 7 runs (42 to 102 atoms): 57 to 447 s each on 16 vCPUs (AMD EPYC, Intel Xeon).", "r²SCAN+rVV10 single point of a slab in our DFT code, 7 runs (42 to 102 atoms): 82 to 521 s each on 16 vCPUs (AMD EPYC, Intel Xeon)."]}